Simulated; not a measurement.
{"formula": "La(SeO3)Cl", "space_group": "Pnma", "property": "orbital make-up of the electronic states", "method": {"name": "r²SCAN, with Löwdin's projections of the states", "program": "our DFT code", "known_error": "In our tests on 61 crystals, our DFT code and VASP agreed within 0.05 eV on a centre and 1 point on a share nine times in ten, but another choice of orbitals often changes a share by 10 to 60% of itself, and typically moves a centre by 0.1 eV, or by 0.3 for an early metal's d and 0.7 for a metal's p."}, "notes": ["Our DFT code projects the states on free atoms' orbitals, made orthogonal by Löwdin's method, and our own script averages over energy, so counts and shares are approximate.", "A shell's centre is the mean energy of the middle 80% of its filled states, over all its element's atoms, and its marks are the means around their 10% and 90% points. Its count includes its share of the bonds, so a formally empty shell has one too.", "What a shell has below the lowest energy that is counted, as in the 2s bands of N, O and F, is left out, so its count can be short.", "Energies are from the valence-band top, and states are counted down to −12 eV. A shell may have gaps between its marks, so its centre is a mean and needn't be a level. Weight in a distant band can pull a mark far out, and the centre too.", "The shares of the highest filled and the lowest empty state are means over any states that are degenerate with them. Those within 0.3 eV can differ, since a flatter band nearby can outweigh that state.", "The rest of the states lies in shells that aren't named, such as most elements' outer s, or in no orbital, as between the atoms. Most metals' empty p shells aren't projected on, so their neighbours' counts and shares take in part of that weight.", "The d shell of La is wide enough to take in part of the neighbours' states, so its weight in the filled states can be too high.", "The f shell of La is empty in the free atom, so its count is mixed in from other states, and its weight in the filled states depends much on the projection.", "r²SCAN puts the empty f levels of La too low, so their share of the lowest empty states can be too high.", "These states are calculated without spin–orbit coupling, which would split Se 4p.", "The remaining notes are on the crystal's structure and ground state.", "The gap in r²SCAN is typically 20 to 30% too narrow, by our tests."], "structure": {"cell": {"a": 7.51, "b": 7.319, "c": 9.249}, "sites": [["La", "4c", 0.1184, 0.25, 0.0369], ["Se", "4c", 0.2151, 0.25, 0.629], ["Cl", "4c", 0.4587, 0.25, 0.1793], ["O", "4c", 0.2528, 0.25, 0.8076], ["O", "8d", 0.1462, 0.578, 0.0692]], "relaxed_in": "r²SCAN", "starting_structure": "a guess, made by putting other elements into another crystal's structure, and relaxing or resizing it with learned potentials"}, "values": {"filled_shells": {"La 5d": {"electrons_per_atom": 1.1, "centre_eV": -2.4, "lower_mark_eV": -5.4, "upper_mark_eV": -0.8}, "La 4f": {"electrons_per_atom": 0.2, "centre_eV": -1.5, "lower_mark_eV": -4.6, "upper_mark_eV": -0.4}, "Se 4p": {"electrons_per_atom": 2.1, "centre_eV": -4.38, "lower_mark_eV": -5.5, "upper_mark_eV": -0.9}, "Cl 3p": {"electrons_per_atom": 5.5, "centre_eV": -1.0, "lower_mark_eV": -1.8, "upper_mark_eV": -0.4}, "O 2p": {"electrons_per_atom": 4.8, "centre_eV": -2.14, "lower_mark_eV": -5.1, "upper_mark_eV": -0.4}}, "shares_within_0.3_eV_of_the_valence_band_top_percent": {"O 2p": 56, "Cl 3p": 19, "Se 4p": 10, "La 5d": 2, "La 4f": 1, "the rest": 11}, "shares_within_0.3_eV_of_the_conduction_band_bottom_percent": {"La 4f": 54, "Se 4p": 22, "La 5d": 9, "O 2p": 6, "the rest": 8}, "shares_of_the_highest_filled_state_percent": {"O 2p": 61, "Cl 3p": 13, "Se 4p": 11, "La 5d": 3, "La 4f": 1, "the rest": 11}, "shares_of_the_lowest_empty_state_percent": {"Se 4p": 36, "La 4f": 20, "La 5d": 19, "O 2p": 10, "the rest": 14}}, "ground_state": {"method": "r²SCAN", "program": "our DFT code", "energy_above_hull_meV_per_atom": 0, "magnetic_order": "none"}, "run_times": {"this_property": ["Our DFT code, r²SCAN single point with density of states (24 atoms, 48 k-points, 384-point k-mesh for the density of states): 50 s on 16 vCPUs (Intel Xeon)."]}}